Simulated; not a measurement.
{"material": "Fm-3m ScSb(100) on P-3m1 Er₂O₂Se(01-11)", "family": "metals on semiconductors and insulators", "design": {"substrate": "Er2O2Se", "film": "ScSb", "fit": 1}, "method": "One abrupt interface between two stoichiometric slabs in vacuum, at 0 K, with the film strained to the substrate. Indices are on the axes of each space group's standard setting. Each crystal was relaxed beforehand in r²SCAN+rVV10 in VASP. The learned potential PET-MAD ranked its faces and endings, and with D3 chose the arrangement, and but for magnetic metals and some other magnets set the film's thinning and inner displacements and each slab's far face, which DFT holds as they are. r²SCAN+rVV10 in our DFT code (PAW, 480 eV, dipole correction) relaxed up to 6 Å on each side of the interface, and the same atoms of each slab alone, for up to three pairs of endings. The values are those of the pair with the highest work of separation less the cost of its two cuts, which is the potential's less what the bare slabs gain in DFT. Band edges are those of the unstrained bulk crystals in HSE06, plus any spin–orbit shift from r²SCAN in VASP, lined up by the atoms' potentials in each slab's middle, and followed to the interface along any field there.", "check_against_measurements": {"summary": "The barriers were compared with published measurements on 249 pairs, whatever face was measured and with a pair's two barriers related by its measured gap, and were 0.45 eV off for electrons and 0.53 for holes (root mean square), with the largest misses on wide gaps. Their differences between two substrates under one metal beat predicting none, though for electrons only narrowly without the gaps of over 5 eV, but those between two metals on one substrate didn't: they were 0.44 eV off against 0.38, though 70% of those measured at 0.2 eV or more had the right sign. The works were compared with those of 62 pairs, mostly from liquid drops on ceramics or glass and then raised by 28% (the median by which the solid metals' calculated surface energies exceed their liquids' measured surface tensions), and were 0.76 J/m² too high on average, most of all on nitrides, SiC and diamond, and their differences were worse than predicting none (1.04 against 0.54 J/m²). The dipole is unchecked. Where two metals' barriers were calculated to differ by 0.65 eV or more, the measured difference was typically a third of that, so a ranking of metals is the calculation's, and may not hold in real contacts. The 25 electron barriers that were calculated at 0.6 eV or less, with 1.5 eV or more for holes, were 0.5 eV too low on average. About a fifth of the library was added after this comparison: most of its magnets, ordered alloys and semimetals, every crystal of over 24 atoms, and those with Pr, Nd or a noble gas. Eleven electron barriers with those metals, seven of them Cr's, were then 0.77 eV off, or 0.43 without Cr on BN, which was 2.2 eV too low. Three more were stopped unfinished.", "properties": {"electron barrier": {"bar": "missed, with an error in a change of substrate of 0.63 eV, against a bar of 0.40 and 1.31 for predicting no change", "least_change_taken_as_resolved": "0.65 eV"}, "hole barrier": {"bar": "missed, with an error in a change of substrate of 0.80 eV, against a bar of 0.40 and 1.71 for predicting no change", "least_change_taken_as_resolved": "0.8 eV"}}, "failed": {"a barrier's change between two metals on one substrate": "an error of 0.44 eV, against a bar of 0.40 and 0.38 for predicting no change", "work of separation": "an error in a change of 1.04 J/m², against a bar of 0.45 and 0.54 for predicting no change"}}, "known_limit": "Against measurements of liquid metals on crystals with a gap, this method's works of separation did worse than predicting no change. They are those of ideal, clean faces, and can be many times the measured ones, above all on diamond, SiC and nitrides. Where our DFT code holds a lanthanide's 4f shell in the core, it uses pslibrary's PAW files with an added f projector. That projector was set by agreement with VASP, so a repeat in VASP isn't wholly independent.", "warnings": ["The 4f electrons of Er are held in the core, as for a trivalent atom, by pslibrary's PAW files with an added f projector that was set by agreement with VASP.", "Nothing tests how far the two crystals would react in time, or whether this interface could be grown. Other faces, endings or oxygen contents can give very different values."], "caution": "Some of these results are doubtful; see the notes after them.", "substrate": {"formula": "Er2O2Se", "space_group": "P-3m1", "lattice_lengths_A": [3.767, 3.767, 6.712], "face": "(01-11)", "cells_in_the_ending": 1, "outer_planes_before_relaxing": "O, Er₂Se at 0.9 Å, O at 1.7 Å, O at 2.9 Å", "on_the_relaxed_bare_face": "each element's outermost atom lies at a depth of 0.0 Å for O, 0.4 Å for Se and 0.6 Å for Er", "hse06_gap_eV": 2.97, "r2scan_rvv10_gap_without_spin_orbit_coupling_eV": 2.5, "spin_orbit_coupling_included": true, "bare_ionisation_energy_eV": 5.29, "bare_electron_affinity_eV": 2.31}, "film": {"formula": "ScSb", "space_group": "Fm-3m", "lattice_lengths_A": [5.872, 5.872, 5.872], "face": "(100)", "cells_in_the_ending": 1, "outer_planes_before_relaxing": "ScSb, ScSb at 2.9 Å", "on_the_relaxed_bare_face": "each element's outermost atom lies at a depth of 0.0 Å for Sb and 0.3 Å for Sc", "note": "The lattice lengths are the unstrained crystal's, and the bare levels the strained film's.", "bare_work_function_eV": 4.28}, "fit": "8 cells of ScSb(100) on 5 of Er₂O₂Se(01-11), with [01-3] along [10-1-1], in 140.6 Å² and 239 atoms; the film is strained by +1.4% and +0.5% in the plane and −0.1% along its normal", "values": {"electron_barrier_eV": 1.47, "hole_barrier_eV": 1.5, "work_of_separation_J_per_m2": 0.65, "shortest_distance_across_A": 1.94, "interface_dipole_eV": 0.49}, "standard_errors": {}, "definitions": {"electron_barrier_eV": "The substrate's conduction edge less the Fermi level.", "hole_barrier_eV": "The Fermi level less the substrate's valence edge.", "work_of_separation_J_per_m2": "The energy to part the interface into two relaxed slabs, with the film still strained.", "shortest_distance_across_A": "The shortest distance between an atom of the substrate and one of the film.", "interface_dipole_eV": "How far joining raises the film's levels against the substrate's, from where a common vacuum level puts them."}, "search": ["the learned potential PET-MAD, with D3's dispersion, relaxed 32 placings, and has a work of separation of 0.67 J/m² for this one", "Er₂O₂Se ends, before relaxing and in one cell of its face, in O, Er₂Se at 0.9 Å, O at 1.7 Å, O at 2.9 Å", "ScSb ends, before relaxing and in one cell of its face, in ScSb, ScSb at 2.9 Å", "the potential has no spin, and was given Y in place of Er"], "other_endings": [], "bonding": "shortest distance across 1.94 Å (Sc–O, the film's atom first); contacts within 1.17 times their covalent radii and 0.7 Å of both atoms' shortest: Sc–O 2.8 per nm² at 1.94–2.18 Å, Sc–Se 2.1 per nm² at 2.97–3.28 Å, Sb–Er 5.7 per nm² at 3.15–3.61 Å, Sc–Er 2.1 per nm² at 3.74–3.97 Å", "structure": {"cell_A": [[5.651, 7.463, 0.0], [-13.185, 7.463, 0.0], [0.0, 0.0, 44.8]], "symbols": "O Er Se Er O O Er Se Er O O Er Se Er O O Er Se Er O O Er Se Er O O Er Se Er O O Er Se Er O O Er Se Er O O Er Se Er O O Er Se Er O O Er Se Er O O Er Se Er O O Er Se Er O O Er Se Er O O Er Se Er O O Er Se Er O O Er Se Er O O Er Se Er O O Er Se Er O O Er Se Er O O Er Se Er O O Er Se Er O O Er Se Er O O Er Se Er O O Er Se Er O O Er Se Er O O Er Se Er O O Er Se Er O O Er Se Er O O Er Se Er O O Er Se Er O O Er Se Er O O Er Se Er O O Er Se Er O O Er Se Er O Sc Sb Sc Sb Sc Sb Sc Sb Sc Sb Sc Sb Sc Sb Sc Sb Sc Sb Sc Sb Sc Sb Sc Sb Sc Sb Sc Sb Sc Sb Sc Sb Sc Sb Sc Sb Sc Sb Sc Sb Sc Sb Sc Sb Sc Sb Sc Sb Sc Sb Sc Sb Sc Sb Sc Sb Sc Sb Sc Sb Sc Sb Sc Sb", "substrate_atoms": 175, "positions_from_the_learned_potential_A": [[-7.54, 11.88, 7.04], [-5.65, 10.89, 7.64], [-7.53, 8.55, 7.52], [-7.54, 13.83, 8.01], [-5.65, 12.88, 8.76], [-5.65, 10.35, 9.85], [-7.53, 9.36, 10.59], [-7.53, 14.61, 10.79], [-5.65, 12.36, 10.92], [-7.53, 11.37, 11.64], [-7.53, 8.92, 12.9], [-5.65, 7.94, 13.63], [-5.65, 13.17, 13.75], [-7.53, 10.93, 13.87], [-5.65, 9.96, 14.61], [-5.65, 7.49, 15.83], [-11.3, 6.51, 16.56], [-7.53, 11.74, 16.69], [-5.65, 9.51, 16.81], [-7.53, 8.53, 17.54], [-5.65, 13.53, 18.76], [-7.53, 12.55, 19.5], [-5.65, 10.32, 19.62], [-7.53, 8.08, 19.74], [-7.53, 14.57, 20.48], [-7.53, 12.08, 21.75], [-5.65, 11.12, 22.55], [-7.54, 8.9, 22.78], [-7.57, 14.1, 22.71], [-5.69, 13.14, 23.54], [-5.61, 10.76, 24.95], [-7.57, 9.79, 25.67], [-9.45, 7.17, 25.97], [-5.91, 12.8, 25.77], [-7.77, 11.92, 26.63], [-3.77, 11.88, 7.04], [-1.88, 10.89, 7.64], [-3.77, 8.55, 7.52], [-9.42, 6.37, 8.01], [-7.54, 5.41, 8.76], [-1.88, 10.35, 9.85], [-3.77, 9.36, 10.59], [-9.42, 7.15, 10.79], [-7.53, 4.9, 10.92], [-3.77, 11.37, 11.64], [-3.77, 8.92, 12.9], [-1.88, 7.94, 13.63], [-7.53, 5.71, 13.75], [-3.77, 10.93, 13.87], [-1.88, 9.96, 14.61], [-1.88, 7.49, 15.83], [-7.53, 6.51, 16.56], [-3.77, 11.74, 16.69], [-1.88, 9.51, 16.81], [-3.77, 8.53, 17.54], [-7.53, 6.06, 18.76], [-3.77, 12.55, 19.5], [-1.88, 10.32, 19.62], [-3.77, 8.08, 19.74], [-9.42, 7.1, 20.48], [-3.78, 12.11, 21.78], [-1.86, 11.13, 22.5], [-3.77, 8.91, 22.7], [-9.41, 6.62, 22.79], [-7.51, 5.71, 23.6], [-1.74, 10.69, 24.67], [-3.67, 9.59, 25.54], [-5.74, 7.61, 25.91], [-7.35, 5.13, 25.91], [-2.64, 10.81, 26.99], [-5.65, 4.42, 7.04], [-3.77, 3.43, 7.64], [0.0, 8.55, 7.52], [-5.65, 6.37, 8.01], [-3.77, 5.41, 8.76], [-3.77, 2.88, 9.85], [-0.0, 9.36, 10.59], [-5.65, 7.15, 10.79], [-3.77, 4.9, 10.92], [-5.65, 3.9, 11.64], [0.0, 8.92, 12.9], [1.88, 7.94, 13.63], [-3.77, 5.71, 13.75], [-5.65, 3.47, 13.87], [-3.77, 2.49, 14.61], [1.88, 7.49, 15.83], [-3.77, 6.51, 16.56], [-5.65, 4.28, 16.69], [1.88, 9.51, 16.81], [0.0, 8.53, 17.54], [-3.77, 6.06, 18.76], [-5.65, 5.09, 19.5], [-3.77, 2.85, 19.62], [-0.0, 8.08, 19.74], [-5.65, 7.1, 20.48], [-5.68, 4.67, 21.73], [-3.81, 3.67, 22.42], [-0.0, 8.87, 22.61], [-5.69, 6.7, 22.72], [-3.8, 5.76, 23.43], [-3.9, 3.2, 24.6], [0.05, 9.72, 25.59], [-1.73, 7.45, 25.71], [-3.68, 5.34, 25.56], [-5.33, 4.4, 26.65], [1.88, 4.42, 7.04], [-9.42, 10.89, 7.64], [-11.3, 8.55, 7.52], [1.88, 6.37, 8.01], [3.77, 5.41, 8.76], [-9.42, 10.35, 9.85], [-11.3, 9.36, 10.59], [1.88, 7.15, 10.79], [-9.42, 12.36, 10.92], [1.88, 3.9, 11.64], [-11.3, 8.92, 12.9], [-9.42, 7.94, 13.63], [3.77, 5.71, 13.75], [1.88, 3.47, 13.87], [-9.42, 9.96, 14.61], [-9.42, 7.49, 15.83], [3.77, 6.51, 16.56], [1.88, 4.28, 16.69], [-9.42, 9.51, 16.81], [-11.3, 8.53, 17.54], [3.77, 6.06, 18.76], [1.88, 5.09, 19.5], [-9.42, 10.32, 19.62], [-11.3, 8.08, 19.74], [1.88, 7.1, 20.48], [1.91, 4.62, 21.71], [-9.42, 11.08, 22.49], [-11.27, 8.82, 22.6], [1.88, 6.66, 22.71], [3.72, 5.61, 23.53], [-9.45, 10.58, 24.78], [-11.31, 9.46, 25.39], [5.47, 7.44, 25.47], [3.56, 5.16, 25.75], [1.72, 3.81, 26.62], [-1.88, 4.42, 7.04], [-0.0, 3.43, 7.64], [-1.88, 1.09, 7.52], [-1.89, 6.37, 8.01], [-0.0, 5.41, 8.76], [0.0, 2.88, 9.85], [-1.88, 1.9, 10.59], [-1.88, 7.15, 10.79], [0.0, 4.9, 10.92], [-1.88, 3.9, 11.64], [-1.88, 1.45, 12.9], [0.0, 0.48, 13.63], [0.0, 5.71, 13.75], [-1.88, 3.47, 13.87], [0.0, 2.49, 14.61], [-0.0, 0.03, 15.83], [0.0, 6.51, 16.56], [-1.88, 4.28, 16.69], [-0.0, 2.04, 16.81], [-1.88, 1.07, 17.54], [-0.0, 6.06, 18.76], [-1.88, 5.09, 19.5], [0.0, 2.85, 19.62], [3.77, 8.08, 19.74], [-1.88, 7.1, 20.48], [-1.89, 4.64, 21.74], [0.03, 3.64, 22.41], [-1.9, 1.43, 22.53], [-1.84, 6.67, 22.72], [0.05, 5.64, 23.46], [0.13, 3.08, 24.57], [-1.91, 2.26, 25.2], [1.89, 7.48, 25.61], [0.06, 5.09, 25.64], [-1.86, 4.33, 25.7], [-9.0, 9.52, 37.48], [-9.94, 6.72, 37.76], [-9.95, 6.71, 34.75], [-9.01, 9.51, 34.66], [-9.0, 9.57, 31.68], [-9.93, 6.74, 31.82], [-9.99, 6.81, 28.92], [-8.92, 9.53, 28.69], [2.3, 5.79, 37.48], [1.36, 2.98, 37.76], [1.36, 2.98, 34.75], [2.3, 5.78, 34.66], [2.34, 5.76, 31.75], [1.38, 3.01, 31.72], [1.46, 3.3, 28.63], [2.41, 5.95, 28.87], [-12.77, 7.65, 37.48], [-8.06, 12.31, 37.76], [-8.06, 12.31, 34.75], [-12.77, 7.65, 34.66], [-12.71, 7.68, 31.73], [-8.03, 12.34, 31.78], [-7.93, 12.29, 28.77], [-12.68, 7.8, 28.79], [-3.35, 7.65, 37.48], [-4.29, 4.85, 37.76], [-4.3, 4.85, 34.75], [-3.36, 7.65, 34.66], [-3.39, 7.61, 31.75], [-4.3, 4.81, 31.75], [-4.72, 4.65, 28.71], [-3.43, 7.47, 28.86], [0.41, 9.52, 37.48], [-0.53, 6.72, 37.76], [-0.53, 6.71, 34.75], [0.41, 9.51, 34.66], [0.38, 9.52, 31.74], [-0.53, 6.69, 31.85], [-0.66, 6.69, 29.03], [0.4, 9.33, 28.82], [-1.47, 3.92, 37.48], [3.24, 8.58, 37.76], [3.24, 8.58, 34.75], [-1.47, 3.91, 34.66], [-1.45, 3.91, 31.7], [3.25, 8.59, 31.87], [3.34, 8.63, 29.07], [-1.55, 3.93, 28.67], [-5.24, 11.38, 37.48], [-6.18, 8.58, 37.76], [-6.18, 8.58, 34.75], [-5.24, 11.38, 34.66], [-5.24, 11.4, 31.7], [-6.2, 8.6, 31.82], [-6.1, 8.48, 28.94], [-5.22, 11.37, 28.72], [-7.12, 5.79, 37.48], [-2.41, 10.45, 37.76], [-2.41, 10.44, 34.75], [-7.12, 5.78, 34.66], [-7.11, 5.74, 31.81], [-2.45, 10.41, 31.84], [-2.46, 10.37, 28.87], [-7.29, 5.82, 29.0]], "relaxed_positions_A": [[-7.54, 11.88, 7.04], [-5.65, 10.89, 7.64], [-7.53, 8.55, 7.52], [-7.54, 13.83, 8.01], [-5.65, 12.88, 8.76], [-5.65, 10.35, 9.85], [-7.53, 9.36, 10.59], [-7.53, 14.61, 10.79], [-5.65, 12.36, 10.92], [-7.53, 11.37, 11.64], [-7.53, 8.92, 12.9], [-5.65, 7.94, 13.63], [-5.65, 13.17, 13.75], [-7.53, 10.93, 13.87], [-5.65, 9.96, 14.61], [-5.65, 7.49, 15.83], [-11.3, 6.51, 16.56], [-7.53, 11.74, 16.69], [-5.65, 9.51, 16.81], [-7.53, 8.53, 17.54], [-5.65, 13.53, 18.76], [-7.53, 12.55, 19.5], [-5.65, 10.32, 19.62], [-7.53, 8.08, 19.74], [-7.53, 14.57, 20.48], [-7.53, 12.07, 21.7], [-5.64, 11.13, 22.49], [-7.55, 8.9, 22.69], [-7.57, 14.09, 22.66], [-5.7, 13.14, 23.43], [-5.61, 10.79, 24.82], [-7.55, 9.83, 25.53], [-9.45, 7.12, 25.8], [-5.93, 12.82, 25.64], [-7.76, 11.93, 26.45], [-3.77, 11.88, 7.04], [-1.88, 10.89, 7.64], [-3.77, 8.55, 7.52], [-9.42, 6.37, 8.01], [-7.54, 5.41, 8.76], [-1.88, 10.35, 9.85], [-3.77, 9.36, 10.59], [-9.42, 7.15, 10.79], [-7.53, 4.9, 10.92], [-3.77, 11.37, 11.64], [-3.77, 8.92, 12.9], [-1.88, 7.94, 13.63], [-7.53, 5.71, 13.75], [-3.77, 10.93, 13.87], [-1.88, 9.96, 14.61], [-1.88, 7.49, 15.83], [-7.53, 6.51, 16.56], [-3.77, 11.74, 16.69], [-1.88, 9.51, 16.81], [-3.77, 8.53, 17.54], [-7.53, 6.06, 18.76], [-3.77, 12.55, 19.5], [-1.88, 10.32, 19.62], [-3.77, 8.08, 19.74], [-9.42, 7.1, 20.48], [-3.78, 12.11, 21.73], [-1.85, 11.14, 22.44], [-3.76, 8.9, 22.65], [-9.41, 6.61, 22.74], [-7.51, 5.7, 23.48], [-1.75, 10.69, 24.55], [-3.67, 9.61, 25.43], [-5.74, 7.63, 25.77], [-7.34, 5.11, 25.78], [-2.62, 10.82, 26.82], [-5.65, 4.42, 7.04], [-3.77, 3.43, 7.64], [0.0, 8.55, 7.52], [-5.65, 6.37, 8.01], [-3.77, 5.41, 8.76], [-3.77, 2.88, 9.85], [-0.0, 9.36, 10.59], [-5.65, 7.15, 10.79], [-3.77, 4.9, 10.92], [-5.65, 3.9, 11.64], [0.0, 8.92, 12.9], [1.88, 7.94, 13.63], [-3.77, 5.71, 13.75], [-5.65, 3.47, 13.87], [-3.77, 2.49, 14.61], [1.88, 7.49, 15.83], [-3.77, 6.51, 16.56], [-5.65, 4.28, 16.69], [1.88, 9.51, 16.81], [0.0, 8.53, 17.54], [-3.77, 6.06, 18.76], [-5.65, 5.09, 19.5], [-3.77, 2.85, 19.62], [0.0, 8.08, 19.74], [-5.65, 7.1, 20.48], [-5.67, 4.66, 21.68], [-3.79, 3.7, 22.43], [-0.0, 8.87, 22.57], [-5.71, 6.7, 22.67], [-3.86, 5.78, 23.35], [-3.93, 3.17, 24.58], [0.01, 9.74, 25.5], [-1.73, 7.44, 25.67], [-3.62, 5.3, 25.43], [-5.35, 4.42, 26.47], [1.88, 4.42, 7.04], [-9.42, 10.89, 7.64], [-11.3, 8.55, 7.52], [1.88, 6.37, 8.01], [3.77, 5.41, 8.76], [-9.42, 10.35, 9.85], [-11.3, 9.36, 10.59], [1.88, 7.15, 10.79], [-9.42, 12.36, 10.92], [1.88, 3.9, 11.64], [-11.3, 8.92, 12.9], [-9.42, 7.94, 13.63], [3.77, 5.71, 13.75], [1.88, 3.47, 13.87], [-9.42, 9.96, 14.61], [-9.42, 7.49, 15.83], [3.77, 6.51, 16.56], [1.88, 4.28, 16.69], [-9.42, 9.51, 16.81], [-11.3, 8.53, 17.54], [3.77, 6.06, 18.76], [1.88, 5.09, 19.5], [-9.42, 10.32, 19.62], [-11.3, 8.08, 19.74], [1.88, 7.1, 20.48], [1.92, 4.61, 21.66], [-9.42, 11.09, 22.43], [-11.26, 8.83, 22.54], [1.92, 6.67, 22.66], [3.74, 5.61, 23.43], [-9.44, 10.6, 24.67], [-11.28, 9.46, 25.3], [5.47, 7.47, 25.35], [3.55, 5.15, 25.63], [1.75, 3.87, 26.45], [-1.88, 4.42, 7.04], [-0.0, 3.43, 7.64], [-1.88, 1.09, 7.52], [-1.89, 6.37, 8.01], [-0.0, 5.41, 8.76], [0.0, 2.88, 9.85], [-1.88, 1.9, 10.59], [-1.88, 7.15, 10.79], [0.0, 4.9, 10.92], [-1.88, 3.9, 11.64], [-1.88, 1.45, 12.9], [0.0, 0.48, 13.63], [0.0, 5.71, 13.75], [-1.88, 3.47, 13.87], [0.0, 2.49, 14.61], [0.0, 0.03, 15.83], [0.0, 6.51, 16.56], [-1.88, 4.28, 16.69], [0.0, 2.04, 16.81], [-1.88, 1.07, 17.54], [0.0, 6.06, 18.76], [-1.88, 5.09, 19.5], [0.0, 2.85, 19.62], [3.77, 8.08, 19.74], [-1.88, 7.1, 20.48], [-1.89, 4.65, 21.67], [0.02, 3.67, 22.39], [-1.88, 1.45, 22.47], [-1.83, 6.59, 22.73], [0.13, 5.69, 23.33], [0.23, 3.07, 24.51], [-1.89, 2.34, 25.06], [1.89, 7.49, 25.51], [0.04, 5.09, 25.45], [-1.83, 4.47, 24.67], [-9.02, 9.54, 37.3], [-9.96, 6.74, 37.59], [-9.97, 6.73, 34.57], [-9.03, 9.53, 34.48], [-9.02, 9.57, 31.53], [-9.96, 6.75, 31.62], [-9.99, 6.83, 28.71], [-8.94, 9.55, 28.51], [2.28, 5.81, 37.3], [1.34, 3.0, 37.59], [1.34, 3.0, 34.57], [2.28, 5.8, 34.48], [2.31, 5.78, 31.59], [1.34, 3.04, 31.52], [1.46, 3.32, 28.41], [2.39, 5.95, 28.72], [-12.79, 7.67, 37.3], [-8.08, 12.33, 37.59], [-8.08, 12.33, 34.57], [-12.79, 7.67, 34.48], [-12.74, 7.7, 31.57], [-8.05, 12.35, 31.59], [-7.94, 12.31, 28.59], [-12.7, 7.81, 28.62], [-3.37, 7.67, 37.3], [-4.31, 4.87, 37.59], [-4.32, 4.87, 34.57], [-3.38, 7.67, 34.48], [-3.41, 7.63, 31.6], [-4.32, 4.82, 31.56], [-4.73, 4.68, 28.49], [-3.48, 7.53, 28.71], [0.39, 9.54, 37.3], [-0.55, 6.74, 37.59], [-0.55, 6.73, 34.57], [0.39, 9.53, 34.48], [0.37, 9.53, 31.58], [-0.55, 6.69, 31.59], [-0.74, 6.73, 28.72], [0.36, 9.35, 28.67], [-1.49, 3.94, 37.3], [3.22, 8.6, 37.59], [3.22, 8.6, 34.57], [-1.49, 3.94, 34.48], [-1.5, 3.93, 31.55], [3.24, 8.63, 31.64], [3.3, 8.61, 28.82], [-1.64, 3.92, 28.12], [-5.26, 11.4, 37.3], [-6.2, 8.6, 37.59], [-6.2, 8.6, 34.57], [-5.26, 11.4, 34.48], [-5.26, 11.4, 31.55], [-6.21, 8.61, 31.62], [-6.15, 8.48, 28.72], [-5.24, 11.38, 28.55], [-7.14, 5.81, 37.3], [-2.43, 10.47, 37.59], [-2.43, 10.46, 34.57], [-7.14, 5.8, 34.48], [-7.14, 5.77, 31.64], [-2.45, 10.43, 31.68], [-2.49, 10.42, 28.71], [-7.3, 5.83, 28.84]], "largest_force_eV_per_A": 0.037}, "notes_on_the_results": {"warnings": ["The joined cell has rearranged, moving an atom of O in Er₂O₂Se by 1.7 Å, and another search could end elsewhere."]}, "run_times": ["structure search with the learned potential PET-MAD and D3 (239 atoms): 273 s on 16 vCPUs (Intel Xeon).", "r²SCAN+rVV10 potentials and edges of a bulk crystal in our DFT code (5 atoms): 4 s on 16 vCPUs (AMD EPYC).", "HSE06 band edges of a bulk crystal in our DFT code (5 atoms): 28 s on 16 vCPUs (AMD EPYC).", "r²SCAN+rVV10 relaxation of a slab in our DFT code, 3 runs (64 to 239 atoms): 42 to 2,428 s each on 16 vCPUs (AMD EPYC, Intel Xeon).", "r²SCAN+rVV10 single point of a slab in our DFT code (239 atoms): 601 s on 60 vCPUs (Intel Xeon).", "r²SCAN+rVV10 single point of a slab in our DFT code, 2 runs (64 to 175 atoms): 26 to 579 s each on 16 vCPUs (Intel Xeon)."]}